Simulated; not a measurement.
{"material": "Pnma Sr₃SiO(100) on Fd-3m Ge(110)", "family": "junctions of semiconductors and insulators", "design": {"substrate": "Ge", "film": "Sr3SiO", "fit": 1}, "method": "One abrupt interface between two stoichiometric slabs in vacuum, at 0 K, with the film strained to the substrate. Indices are on the axes of each space group's standard setting. Each crystal was relaxed beforehand in r²SCAN+rVV10 in VASP. The learned potential PET-MAD ranked its faces and endings, and with D3 chose the arrangement, and but for magnetic metals and some other magnets set the film's thinning and inner displacements and each slab's far face, which DFT holds as they are. r²SCAN+rVV10 in our DFT code (PAW, 480 eV, dipole correction) relaxed up to 6 Å on each side of the interface, and the same atoms of each slab alone, for up to three pairs of endings. The values are those of the pair with the highest work of separation less the cost of its two cuts, which is the potential's less what the bare slabs gain in DFT. Band edges are those of the unstrained bulk crystals in HSE06, plus any spin–orbit shift from r²SCAN in VASP, lined up by the atoms' potentials in each slab's middle, and followed to the interface along any field there.", "check_against_measurements": {"summary": "The valence offsets were compared with published measurements on 103 pairs, whatever face was measured, and the conduction offsets on 40, many of them derived from measured gaps. They were 0.91 and 0.93 eV off (root mean square). Half of the valence offsets were within 0.38 eV, but 19 missed by over 1 eV, and the worst by 3.9 eV. Sorted afterwards, those with a face that is said to be made neutral by a partly filled plane, or with a warning of a field, did no better than predicting no change, and those with a gap of over 6 eV were about 1.2 eV off. The work and the dipole are unchecked. About a fifth of the library was added after this comparison: most of its magnets, ordered alloys and semimetals, every crystal of over 24 atoms, and those with Pr, Nd or a noble gas.", "properties": {"valence offset": {"bar": "missed, with a mean error in a change of 0.92 eV, against a bar of 0.35 and 1.76 for predicting no change", "least_change_taken_as_resolved": "0.95 eV"}, "conduction offset": {"bar": "missed, with a mean error in a change of 0.70 eV, against a bar of 0.35 and 1.42 for predicting no change", "least_change_taken_as_resolved": "0.95 eV"}}}, "known_limit": "Our DFT code often warns that a k-mesh, which is shifted off Γ, lacks the crystal's symmetry. For 107 bulk crystals with that warning, the HSE06 gaps were within 0.1 eV of VASP's. Its effect on the slabs is untested.", "warnings": ["Nothing tests how far the two crystals would react in time, or whether this interface could be grown. Other faces, endings or oxygen contents can give very different values."], "caution": "Some of these results are doubtful; see the notes after them.", "substrate": {"formula": "Ge", "space_group": "Fd-3m", "lattice_lengths_A": [5.658, 5.658, 5.658], "face": "(110)", "cells_in_the_ending": 1, "outer_planes_before_relaxing": "Ge₂, Ge₂ at 2.0 Å", "hse06_gap_eV": 0.67, "r2scan_rvv10_gap_without_spin_orbit_coupling_eV": 0.44, "spin_orbit_coupling_included": true, "bare_ionisation_energy_eV": 4.54, "bare_electron_affinity_eV": 3.87}, "film": {"formula": "Sr3SiO", "space_group": "Pnma", "lattice_lengths_A": [7.107, 10.057, 7.12], "face": "(100)", "cells_in_the_ending": 1, "outer_planes_before_relaxing": "Sr₂, Sr₂Si₂O₂ at 1.6 Å", "on_the_relaxed_bare_face": "each element's outermost atom lies at a depth of 0.0 Å for Sr, 1.3 Å for O and 1.5 Å for Si", "note": "The lattice lengths are the unstrained crystal's, and the bare levels the strained film's.", "hse06_gap_eV": 0.68, "r2scan_rvv10_gap_without_spin_orbit_coupling_eV": 0.47, "spin_orbit_coupling_included": true, "bare_ionisation_energy_eV": 1.9, "bare_electron_affinity_eV": 1.21}, "fit": "1 cell of Sr₃SiO(100) on 3 of Ge(110), with [001] along [1-1-2], in 67.9 Å² and 142 atoms; the film is strained by −2.5% and −2.7% in the plane and +1.9% along its normal", "values": {"valence_offset_eV": 0.07, "conduction_offset_eV": 0.08, "work_of_separation_J_per_m2": 1.79, "shortest_distance_across_A": 2.3, "interface_dipole_eV": -2.57, "alignment": "between types I and II, as the two valence edges are nearly level"}, "standard_errors": {}, "definitions": {"valence_offset_eV": "The film's valence edge less the substrate's.", "conduction_offset_eV": "The film's conduction edge less the substrate's.", "work_of_separation_J_per_m2": "The energy to part the interface into two relaxed slabs, with the film still strained.", "shortest_distance_across_A": "The shortest distance between an atom of the substrate and one of the film.", "interface_dipole_eV": "How far joining raises the film's levels against the substrate's, from where a common vacuum level puts them."}, "search": ["the learned potential PET-MAD, with D3's dispersion, relaxed 32 placings, and has a work of separation of 1.74 J/m² for this one", "Ge ends, before relaxing and in one cell of its face, in Ge₂, Ge₂ at 2.0 Å", "Sr₃SiO ends, before relaxing and in one cell of its face, in Sr₂, Sr₂Si₂O₂ at 1.6 Å", "the far face of Ge, away from the interface, is capped with hydrogen, which the count of atoms includes"], "other_endings": [], "bonding": "shortest distance across 2.30 Å (Si–Ge, the film's atom first); contacts within 1.17 times their covalent radii and 0.7 Å of both atoms' shortest: Si–Ge 2.9 per nm² at 2.30–2.62 Å, Sr–Ge 23.6 per nm² at 3.08–3.68 Å", "structure": {"cell_A": [[4.001, 5.658, 0.0], [-8.002, 5.658, 0.0], [0.0, 0.0, 60.48]], "symbols": "Ge Ge Ge Ge Ge Ge Ge Ge Ge Ge Ge Ge Ge Ge Ge Ge Ge Ge Ge Ge Ge Ge H H Ge Ge Ge Ge Ge Ge Ge Ge Ge Ge Ge Ge Ge Ge Ge Ge Ge Ge Ge Ge Ge Ge H H Ge Ge Ge Ge Ge Ge Ge Ge Ge Ge Ge Ge Ge Ge Ge Ge Ge Ge Ge Ge Ge Ge H H Sr Sr Si Sr O O Sr Si Sr Sr Sr Sr Si Sr O O Sr Si Sr Sr Sr Sr Si Sr O O Sr Si Sr Sr Sr Sr Si Sr O O Sr Si Sr Sr Sr Sr Si Sr O O Sr Si Sr Sr Sr Sr Si Sr O O Sr Si Sr Sr Sr Sr Si Sr O O Sr Si Sr Sr", "substrate_atoms": 72, "positions_from_the_learned_potential_A": [[-2.0, 9.89, 7.91], [-4.0, 8.51, 7.91], [-4.0, 7.08, 9.88], [-2.0, 5.66, 9.89], [-6.0, 4.25, 11.89], [-4.0, 8.49, 11.89], [-4.0, 7.07, 13.89], [-6.0, 5.66, 13.89], [-6.0, 4.24, 15.89], [-4.0, 8.49, 15.89], [-4.0, 7.07, 17.89], [-2.0, 5.66, 17.89], [-6.0, 4.24, 19.89], [-4.0, 8.49, 19.89], [-4.0, 7.07, 21.89], [-6.0, 5.66, 21.89], [-2.05, 9.88, 23.84], [-4.05, 8.49, 23.88], [-4.02, 6.97, 25.79], [-1.97, 5.65, 25.85], [-1.35, 9.15, 27.45], [-3.96, 8.12, 27.91], [-6.0, 5.14, 6.67], [-3.99, 7.6, 6.67], [2.0, 4.23, 7.91], [0.0, 2.85, 7.91], [0.0, 1.42, 9.88], [-6.0, 5.66, 9.89], [2.0, 4.25, 11.89], [0.0, 2.83, 11.89], [0.0, 1.41, 13.89], [2.0, 5.66, 13.89], [2.0, 4.24, 15.89], [0.0, 2.83, 15.89], [0.0, 1.41, 17.89], [-6.0, 5.66, 17.89], [2.0, 4.24, 19.89], [0.0, 2.83, 19.89], [0.0, 1.41, 21.89], [2.0, 5.66, 21.89], [1.97, 4.29, 23.94], [0.04, 2.73, 24.03], [0.01, 1.41, 26.22], [-5.97, 5.47, 25.93], [2.19, 4.32, 27.99], [0.08, 3.05, 28.5], [2.0, 5.14, 6.67], [0.01, 1.94, 6.67], [-2.0, 4.23, 7.91], [-4.0, 2.85, 7.91], [0.0, 7.08, 9.88], [2.0, 5.66, 9.89], [-2.0, 4.25, 11.89], [-4.0, 2.83, 11.89], [-0.0, 7.07, 13.89], [-2.0, 5.66, 13.89], [-2.0, 4.24, 15.89], [-4.0, 2.83, 15.89], [-0.0, 7.07, 17.89], [2.0, 5.66, 17.89], [-2.0, 4.24, 19.89], [-4.0, 2.83, 19.89], [-0.0, 7.07, 21.89], [-2.0, 5.66, 21.89], [-1.93, 4.21, 23.88], [-3.99, 2.89, 23.82], [-0.16, 7.3, 25.87], [1.91, 5.72, 25.98], [-1.49, 5.06, 28.2], [-3.82, 5.13, 29.04], [-2.0, 5.14, 6.67], [0.01, 7.6, 6.67], [-5.28, 7.41, 53.81], [-1.37, 4.64, 53.81], [0.1, 2.38, 52.32], [-1.77, 8.23, 52.92], [-4.05, 9.13, 52.55], [-0.16, 6.37, 52.55], [2.01, 5.08, 52.6], [-3.95, 5.14, 52.2], [-7.02, 5.29, 50.96], [-2.78, 2.3, 50.96], [-4.65, 7.96, 50.45], [-1.06, 5.42, 50.45], [2.06, 5.15, 49.08], [-4.21, 4.77, 48.91], [-5.99, 6.47, 48.88], [-2.01, 3.66, 48.88], [0.2, 2.52, 48.93], [-2.01, 7.88, 48.66], [-3.34, 10.75, 47.28], [1.14, 7.59, 47.28], [-4.86, 7.59, 46.91], [-1.33, 5.09, 46.91], [-0.03, 2.21, 45.44], [-1.78, 8.22, 45.35], [-4.0, 9.32, 45.28], [0.0, 6.49, 45.28], [1.78, 4.76, 45.22], [-3.97, 5.11, 45.13], [-7.13, 5.39, 43.66], [-2.66, 2.23, 43.66], [-4.66, 7.88, 43.29], [-1.13, 5.39, 43.29], [2.03, 5.11, 41.82], [-4.22, 4.76, 41.73], [-6.0, 6.49, 41.67], [-2.0, 3.66, 41.66], [0.22, 2.56, 41.6], [-2.03, 7.87, 41.5], [-3.34, 10.75, 40.04], [1.14, 7.59, 40.04], [-4.86, 7.59, 39.67], [-1.33, 5.09, 39.67], [-0.03, 2.21, 38.2], [-1.78, 8.22, 38.11], [-4.0, 9.32, 38.04], [0.0, 6.49, 38.04], [1.78, 4.76, 37.98], [-3.97, 5.11, 37.89], [-7.13, 5.39, 36.42], [-2.66, 2.23, 36.42], [-4.66, 7.88, 36.05], [-1.13, 5.39, 36.05], [2.02, 5.11, 34.59], [-4.16, 4.82, 34.54], [-5.99, 6.53, 34.46], [-1.98, 3.68, 34.44], [0.17, 2.52, 34.32], [-2.03, 7.87, 34.42], [-3.16, 10.56, 32.91], [0.89, 7.68, 32.83], [-4.92, 7.63, 32.4], [-1.33, 5.0, 32.26], [-0.13, 2.18, 30.95], [-2.06, 7.84, 30.44], [-3.94, 9.38, 31.04], [0.05, 6.51, 30.96], [1.84, 4.78, 31.01], [-4.28, 4.8, 31.32], [-7.03, 5.42, 29.29], [1.13, 7.48, 28.97]], "relaxed_positions_A": [[-2.0, 9.89, 7.91], [-4.0, 8.51, 7.91], [-4.0, 7.08, 9.88], [-2.0, 5.66, 9.89], [-6.0, 4.25, 11.89], [-4.0, 8.49, 11.89], [-4.0, 7.07, 13.89], [-6.0, 5.66, 13.89], [-6.0, 4.24, 15.89], [-4.0, 8.49, 15.89], [-4.0, 7.07, 17.89], [-2.0, 5.66, 17.89], [-6.0, 4.24, 19.89], [-4.0, 8.49, 19.89], [-4.0, 7.07, 21.89], [-6.0, 5.66, 21.89], [-2.05, 9.9, 23.84], [-4.04, 8.49, 23.88], [-4.01, 6.99, 25.8], [-1.99, 5.62, 25.85], [-1.39, 9.1, 27.41], [-3.96, 8.13, 27.92], [-6.0, 5.14, 6.67], [-3.99, 7.6, 6.67], [2.0, 4.23, 7.91], [0.0, 2.85, 7.91], [0.0, 1.42, 9.88], [-6.0, 5.66, 9.89], [2.0, 4.25, 11.89], [0.0, 2.83, 11.89], [0.0, 1.41, 13.89], [2.0, 5.66, 13.89], [2.0, 4.24, 15.89], [0.0, 2.83, 15.89], [0.0, 1.41, 17.89], [-6.0, 5.66, 17.89], [2.0, 4.24, 19.89], [0.0, 2.83, 19.89], [0.0, 1.41, 21.89], [2.0, 5.66, 21.89], [1.97, 4.3, 23.92], [0.04, 2.76, 24.02], [0.02, 1.41, 26.22], [-5.95, 5.49, 25.94], [2.23, 4.32, 27.96], [0.12, 3.0, 28.46], [2.0, 5.14, 6.67], [0.01, 1.94, 6.67], [-2.0, 4.23, 7.91], [-4.0, 2.85, 7.91], [0.0, 7.08, 9.88], [2.0, 5.66, 9.89], [-2.0, 4.25, 11.89], [-4.0, 2.83, 11.89], [0.0, 7.07, 13.89], [-2.0, 5.66, 13.89], [-2.0, 4.24, 15.89], [-4.0, 2.83, 15.89], [0.0, 7.07, 17.89], [2.0, 5.66, 17.89], [-2.0, 4.24, 19.89], [-4.0, 2.83, 19.89], [0.0, 7.07, 21.89], [-2.0, 5.66, 21.89], [-1.94, 4.21, 23.87], [-4.0, 2.91, 23.81], [-0.18, 7.28, 25.84], [1.93, 5.72, 25.97], [-1.47, 5.0, 28.19], [-3.76, 4.76, 29.09], [-2.0, 5.14, 6.67], [0.01, 7.6, 6.67], [-5.27, 7.39, 53.81], [-1.36, 4.63, 53.81], [0.1, 2.36, 52.31], [-1.76, 8.21, 52.92], [-4.05, 9.11, 52.55], [-0.15, 6.36, 52.55], [2.02, 5.07, 52.6], [-3.95, 5.12, 52.2], [-7.01, 5.28, 50.96], [-2.77, 2.28, 50.96], [-4.65, 7.94, 50.45], [-1.06, 5.4, 50.45], [2.07, 5.14, 49.08], [-4.2, 4.75, 48.91], [-5.99, 6.46, 48.88], [-2.01, 3.65, 48.88], [0.21, 2.51, 48.93], [-2.01, 7.87, 48.66], [-3.33, 10.74, 47.28], [1.14, 7.57, 47.28], [-4.86, 7.57, 46.91], [-1.33, 5.08, 46.91], [-0.02, 2.2, 45.44], [-1.77, 8.21, 45.35], [-3.99, 9.31, 45.28], [0.01, 6.47, 45.28], [1.79, 4.74, 45.22], [-3.96, 5.1, 45.13], [-7.12, 5.38, 43.66], [-2.66, 2.21, 43.65], [-4.65, 7.87, 43.29], [-1.13, 5.38, 43.29], [2.04, 5.1, 41.82], [-4.22, 4.74, 41.73], [-5.99, 6.47, 41.66], [-1.99, 3.65, 41.66], [0.23, 2.55, 41.6], [-2.02, 7.85, 41.5], [-3.33, 10.74, 40.04], [1.14, 7.57, 40.03], [-4.86, 7.57, 39.67], [-1.33, 5.08, 39.67], [-0.02, 2.2, 38.2], [-1.77, 8.21, 38.11], [-3.99, 9.31, 38.04], [0.01, 6.47, 38.04], [1.79, 4.74, 37.98], [-3.96, 5.1, 37.89], [-7.12, 5.38, 36.42], [-2.66, 2.21, 36.41], [-4.65, 7.87, 36.05], [-1.13, 5.38, 36.05], [2.02, 5.09, 34.52], [-4.16, 4.81, 34.57], [-5.98, 6.51, 34.46], [-1.98, 3.66, 34.43], [0.18, 2.5, 34.34], [-2.01, 7.85, 34.37], [-3.17, 10.57, 32.89], [0.93, 7.68, 32.78], [-4.89, 7.63, 32.44], [-1.3, 5.02, 32.32], [-0.16, 2.14, 30.92], [-2.09, 7.76, 30.41], [-3.93, 9.36, 31.03], [0.05, 6.48, 30.95], [1.84, 4.71, 30.99], [-4.32, 4.8, 31.31], [-7.02, 5.4, 29.31], [1.17, 7.32, 28.92]], "largest_force_eV_per_A": 0.042}, "notes_on_the_results": {"warnings": ["Alone, the slab of Ge has states deep in its gap, as a face that isn't fully reconstructed does. Its bare levels, the dipole and the work may therefore be far from a real surface's, and so may the line-up where the crystals hardly bond.", "The joined cell has rearranged, moving an atom of Ge in Ge by 2.3 Å, and another search could end elsewhere."]}, "run_times": ["structure search with the learned potential PET-MAD and D3 (142 atoms): 287 s on 16 vCPUs (AMD EPYC).", "r²SCAN+rVV10 potentials and edges of a bulk crystal in our DFT code, 2 runs (2 to 20 atoms): 3 to 8 s each on 16 vCPUs (AMD EPYC).", "HSE06 band edges of a bulk crystal in our DFT code (2 atoms): 4 s on 16 vCPUs (AMD EPYC).", "HSE06 band edges of a bulk crystal in our DFT code (20 atoms): 11 s on 60 vCPUs (AMD EPYC).", "r²SCAN+rVV10 relaxation of a slab in our DFT code, 2 runs (72 to 142 atoms): 67 to 615 s each on 16 vCPUs (AMD EPYC).", "r²SCAN+rVV10 single point of a slab in our DFT code, 2 runs (70 to 142 atoms): 125 to 1,879 s each on 16 vCPUs (AMD EPYC, Intel Xeon).", "r²SCAN+rVV10 single point of a slab in our DFT code (72 atoms): 40 s on 16 vCPUs (AMD EPYC).", "r²SCAN+rVV10 relaxation of a slab in our DFT code (70 atoms): 333 s on 16 vCPUs (AMD EPYC)."]}